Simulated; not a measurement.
{"subject": "Segregation of Zr to the (21-31) twin boundary of Ru (hcp)", "series": ["Guests at the (21-31) twin boundary of Ru (hcp), in which the guest changes", "Zr at the grain boundaries of Ru (hcp), in which the boundary changes", "Zr at the (21-31) twin boundary of hcp metals, in which the host changes"], "method": "Plane-wave PAW r²SCAN, at a cutoff of 450 eV, with no spin–orbit coupling, zero-point energy or entropy. The periodic cell has 168 sites and one guest for every 0.93 nm² of the boundary, 8.9 Å from its images. Its size is fixed, and its second boundary, whose atoms are held, is 12.4 Å away. The learned potential PET-MAD proposed forms at the boundary from 31 starts. r²SCAN relaxed 7 of those forms, mostly the likeliest to be lowest. The perfect crystal, in a cell of 96 sites, was searched likewise. The starts had the guest both on sites and in holes, and an atom that it replaces goes to the perfect crystal. A guest beside a vacancy wasn't tried, and a large one may lie lower there. Relaxations ran to 0.015 eV/Å, looser than the program's default, on 4 k-points with a Gaussian smearing of 0.25 eV. Each energy is a single point on 25 k-points, at a smearing of 0.15 eV, with a search for lower electronic states, extrapolated to no smearing. In those the program solves a few k-points and interpolates to the rest, which isn't its default, and the search's trials take a coarser mesh. The other cells' meshes are about as dense. The other methods are such single points on r²SCAN's lowest structures, scaled to their own volume of Ru: PBEsol (360 eV, lengths × 0.9954) and RPBE (360 eV, lengths × 1.0116). Neighbours are an element's atoms up to 1.25 times as far as its nearest. A segregation energy is a form's energy less that of the guest's lowest form in the perfect crystal, so a negative one means that the boundary binds it. Whether the guest would dissolve or precipitate isn't tested.", "known_errors": "In our tests on 14 cases in metals, twice the area moved the lowest segregation energy by 0.04 eV on average (6% of the mean size, and at most 0.20 eV), and the change in the work of separation by 0.05 eV on average (5% of the mean size, and at most 0.39 eV). Harder searches on other potentials found a form over 0.05 eV lower, in the bulk or at the boundary, in none of 40 random cases, and on the faces in 1 of 40.", "lab_check": "This sort missed its lab check, of segregation energies in metals. Differences between guests' enthalpies in one metal were off by 0.43 eV, or 139% of their measured size. The median of three of our higher-energy boundaries stood for a polycrystal. Ours is the lowest site's energy at 0 K, while a measurement is made hot, and averages over many sites.", "clean_boundary": {"method": "r²SCAN", "crystal": "hcp", "disorientation_deg": 31.92, "energy_J_m2": 1.965, "excess_volume_A": 0.3, "work_of_separation_J_m2": 5.08, "roomiest_hole_radius_A": 2.09, "roomiest_hole_radius_in_the_bulk_A": 1.89, "repeat_in_coincidence_cells": 1, "found_by": "A search of 1,665 trials on interatomic potentials, ranked by the learned PET-MAD, varied the grains' slide, the boundary's number of atoms and its repeat, at the crystal's composition. r²SCAN relaxed the lowest candidates, and this is the lowest of those that ended soundly, or the simplest that ties with it."}, "in_the_perfect_crystal": [{"form": "in place of Ru", "r²SCAN": {"site_without_the_guest": {"neighbours": "12 Ru at a mean 2.67 Å", "Voronoi_volume_A3": 13.5}, "guest_to_neighbours_A": {"Ru": [2.71, 2.71, 2.71, 2.71, 2.71, 2.71, 2.76, 2.76, 2.76, 2.76, 2.76, 2.77]}, "guest_Voronoi_volume_A3": 14.5, "largest_move_of_the_host_A": 0.07, "guest_Bader_charge_e": 1.58}}], "at_the_boundary": [{"form": "in place of Ru, 0.6 Å from the plane (the roomiest site)", "such_places_per_nm2": 3.21, "r²SCAN": {"site_without_the_guest": {"neighbours": "10 Ru at a mean 2.72 Å", "Voronoi_volume_A3": 15.6}, "guest_to_neighbours_A": {"Ru": [2.54, 2.62, 2.71, 2.8, 2.81, 2.88, 2.92, 2.94, 3.0, 3.04]}, "guest_Voronoi_volume_A3": 17.3, "largest_move_of_the_host_A": 0.17, "guest_Bader_charge_e": 1.63, "segregation_energy_eV": -1.29}}, {"form": "in place of Ru, 1.6 Å from the plane", "such_places_per_nm2": 3.21, "r²SCAN": {"site_without_the_guest": {"neighbours": "11 Ru at a mean 2.71 Å", "Voronoi_volume_A3": 15.1}, "guest_off_that_site_A": 0.38, "guest_to_neighbours_A": {"Ru": [2.67, 2.7, 2.72, 2.77, 2.8, 2.82, 2.84, 2.88, 2.91, 3.13, 3.15]}, "guest_Voronoi_volume_A3": 16.9, "largest_move_of_the_host_A": 0.2, "guest_Bader_charge_e": 1.62, "segregation_energy_eV": -1.23}}, {"form": "in place of Ru, 0.2 Å from the plane", "such_places_per_nm2": 3.21, "r²SCAN": {"site_without_the_guest": {"neighbours": "12 Ru at a mean 2.76 Å", "Voronoi_volume_A3": 14.9}, "guest_to_neighbours_A": {"Ru": [2.65, 2.66, 2.66, 2.78, 2.86, 2.88, 2.88, 2.9, 2.9, 2.92, 2.95, 2.96]}, "guest_Voronoi_volume_A3": 16.2, "largest_move_of_the_host_A": 0.15, "guest_Bader_charge_e": 1.6, "segregation_energy_eV": -0.99}}, {"form": "in place of Ru, 2.2 Å from the plane", "such_places_per_nm2": 3.21, "r²SCAN": {"site_without_the_guest": {"neighbours": "12 Ru at a mean 2.71 Å", "Voronoi_volume_A3": 14.2}, "guest_to_neighbours_A": {"Ru": [2.65, 2.67, 2.7, 2.75, 2.77, 2.77, 2.78, 2.8, 2.84, 2.94, 2.95, 2.96]}, "guest_Voronoi_volume_A3": 15.5, "largest_move_of_the_host_A": 0.19, "guest_Bader_charge_e": 1.61, "segregation_energy_eV": -0.81}}, {"form": "in place of Ru, 0.6 Å from the plane", "such_places_per_nm2": 3.21, "r²SCAN": {"site_without_the_guest": {"neighbours": "10 Ru at a mean 2.65 Å", "Voronoi_volume_A3": 14.7}, "guest_to_neighbours_A": {"Ru": [2.51, 2.65, 2.66, 2.68, 2.71, 2.84, 2.85, 2.86, 2.93, 3.04]}, "guest_Voronoi_volume_A3": 16.3, "largest_move_of_the_host_A": 0.21, "guest_Bader_charge_e": 1.58, "segregation_energy_eV": -0.77}}, {"form": "in place of Ru, 2.4 Å from the plane", "such_places_per_nm2": 3.21, "r²SCAN": {"site_without_the_guest": {"neighbours": "11 Ru at a mean 2.67 Å", "Voronoi_volume_A3": 14.3}, "guest_off_that_site_A": 0.33, "guest_to_neighbours_A": {"Ru": [2.68, 2.69, 2.7, 2.71, 2.71, 2.72, 2.81, 2.83, 2.91, 2.97, 3.02]}, "guest_Voronoi_volume_A3": 16.2, "largest_move_of_the_host_A": 0.24, "guest_Bader_charge_e": 1.61, "segregation_energy_eV": -0.76}}, {"form": "in place of Ru, 3.1 Å from the plane (the tightest site)", "such_places_per_nm2": 3.21, "r²SCAN": {"site_without_the_guest": {"neighbours": "12 Ru at a mean 2.65 Å", "Voronoi_volume_A3": 13.2}, "guest_to_neighbours_A": {"Ru": [2.64, 2.65, 2.67, 2.69, 2.7, 2.72, 2.72, 2.74, 2.74, 2.77, 2.78, 2.78]}, "guest_Voronoi_volume_A3": 14.2, "largest_move_of_the_host_A": 0.1, "guest_Bader_charge_e": 1.53, "segregation_energy_eV": 0.23}}], "lowest_form": {"segregation_energy_eV": {"r²SCAN": -1.29, "PBEsol": -1.34, "RPBE": -1.2}, "agreement": "The methods agree on the sign. In r²SCAN, PBEsol and RPBE the boundary binds the guest. They span 0.14 eV, or 10% of the largest."}, "cohesion": {"method": "The cell is parted at the weakest cut that was found for the clean boundary (others may be as weak) by 13 Å of vacuum, with a dipole correction, and relaxed. The change in the work of separation is the guest's energy on the faces less that in its lowest form at the boundary (Rice and Wang's measure), so a positive one strengthens it and a negative one embrittles it. This is ideal brittle parting, with no plasticity, and it matters only as far as the guest gathers there. r²SCAN relaxed 3 of the potential's forms on the faces.", "lab_check": "This sort passed its lab check, of the sign of a guest's effect on cohesion in metals. Most of those measurements are loose, and the size of the change is unchecked.", "doubts": ["Some of these results are doubtful; see the notes after them."], "with_the_guest_in_its_lowest_form_on_or_just_under_either_face": {"form": "in place of Ru, 0.2 Å beyond the outermost plane of a face", "r²SCAN": {"site_without_the_guest": {"neighbours": "6 Ru at a mean 2.60 Å"}, "guest_to_neighbours_A": {"Ru": [2.65, 2.65, 2.73, 2.76, 2.79, 2.83]}, "largest_move_of_the_host_A": 0.08, "guest_Bader_charge_e": 1.4, "change_in_work_function_eV": -0.33, "segregation_energy_eV": -1.99}, "change_in_work_of_separation_eV_per_guest": {"r²SCAN": -0.69, "PBEsol": -0.87, "RPBE": -0.58}, "at_this_coverage": {"r²SCAN": {"J_m2": -0.12, "percent_of_the_clean_work": -2.3}}, "agreement": "The methods agree on the sign. In r²SCAN, PBEsol and RPBE it lowers the work of separation of the boundary. They span 0.29 eV, or 33% of the largest."}, "with_the_guest_left_where_that_cut_finds_it": "the same form", "notes_on_the_results": {"doubts": ["In r²SCAN, on the faces, the cell without the guest is magnetic, which may be an artefact."]}}, "structure": {"about": "The lowest form at the boundary, relaxed in r²SCAN, in Å, from the guest outwards. The boundary is normal to z.", "cell": [[8.669, 6.17, 0.0], [-6.474, 6.17, 0.0], [0.0, 0.0, 24.867]], "atoms": "Zr 0.00 0.00 0.00; Ru 1.16 0.93 -2.07; Ru -2.40 -0.74 -0.76; Ru -1.87 1.56 1.18; Ru 1.80 -0.61 2.07; Ru 0.68 1.85 2.00; Ru 1.10 -2.62 0.45; Ru -0.77 -0.32 2.80; Ru -1.45 -2.27 1.17; Ru 2.81 -0.69 -0.79; Ru -0.40 -1.23 -2.75; Ru -1.45 1.15 -2.60; Ru -1.12 -3.18 -1.09; Ru -0.40 3.62 0.42; Ru 3.21 1.47 1.08; Ru 1.44 -2.87 -1.87; Ru 0.02 3.23 -1.85; Ru -3.26 -0.59 2.00; Ru 2.47 2.94 -1.08; Ru 0.32 -2.70 2.99; Ru -2.59 2.94 -1.06; Ru 2.15 -0.97 -3.47; Ru 3.60 -2.21 1.18; Ru -3.98 0.94 -1.93; Ru 0.36 0.70 -4.50; Ru -2.93 -0.95 -3.43; Ru 2.16 3.90 1.19; Ru 3.65 1.15 -2.60; Ru -1.11 3.47 3.00; Ru 2.53 1.35 3.79; Ru -2.55 1.35 3.79; Ru -4.05 -2.54 0.42; Ru 0.00 1.63 4.52; Ru -0.40 -4.69 1.09; Ru 1.06 -0.77 4.66; Ru -2.19 -2.42 3.66; Ru -4.98 -0.06 0.07; Ru -3.60 -2.92 -1.86; Ru 1.84 2.85 -3.67; Ru -4.40 1.77 1.94; Ru 4.30 -0.30 2.78; Ru 5.14 -0.06 0.08; Ru 2.85 -2.43 3.67; Ru -1.79 -3.33 -3.67; Ru 0.71 -3.04 -4.36; Ru -0.72 3.13 -4.35; Ru 1.43 3.74 3.68; Ru 4.65 -1.24 -2.69; Ru -1.46 -0.47 5.37; Ru -1.10 -1.38 -5.33; Ru -2.96 -4.38 1.91; Ru -3.22 2.83 -3.66; Ru -0.02 -5.02 -2.59; Ru 1.35 5.47 -0.73; Ru -2.15 1.01 -5.20; Ru 0.35 5.58 2.03; Ru 2.90 1.01 -5.19; Ru -3.99 -0.76 4.64; Ru -5.46 -1.24 -2.68; Ru -4.72 -2.72 2.99; Ru -1.11 -4.83 3.77; Ru -0.39 -2.89 5.53; Ru 0.70 5.22 -3.40; Ru 1.43 -1.10 -6.08; Ru -5.80 -0.32 2.77; Ru 3.59 -0.47 5.37; Ru 6.16 0.92 -1.90; Ru -4.68 0.71 -4.48; Ru -1.81 3.28 5.54; Ru 1.79 1.17 6.40; Ru 3.96 -1.39 -5.32; Ru 1.09 2.66 -6.22; Ru -4.33 -3.03 -4.36; Ru 5.05 1.64 4.51; Ru -5.06 1.64 4.51; Ru 5.43 0.71 -4.47; Ru 2.13 -2.58 6.24; Ru -0.37 0.54 -7.10; Ru -3.62 -1.10 -6.07; Ru 3.24 3.28 5.54; Ru 0.71 3.59 6.25; Ru -3.26 1.17 6.40; Ru -0.74 1.46 7.15; Ru 0.32 -0.94 7.27; Ru -0.72 -5.16 -5.19; Ru -2.91 -2.58 6.24; Ru 2.52 -3.52 -6.22; Ru -2.53 -3.52 -6.22; Ru 2.53 4.79 -5.32; Ru -0.02 -3.21 -6.93; Ru -1.44 2.96 -6.93; Ru 6.11 -0.75 4.66; Ru 0.01 5.07 -6.07; Ru 2.16 0.84 -7.81; Ru -2.20 -0.64 7.98; Ru -1.82 -1.56 -7.96; Ru -1.83 -5.00 6.39; Ru 3.60 2.97 -6.93; Ru -2.89 0.84 -7.81; Ru -6.51 -0.47 5.36; Ru 4.31 1.46 7.14; Ru 2.85 -0.64 7.99; Ru 4.68 0.54 -7.09; Ru 0.69 -4.71 7.14; Ru -4.73 -0.93 7.27; Ru 3.23 -1.56 -7.96; Ru -1.11 -3.06 8.10; Ru 0.70 -1.27 -8.69; Ru -5.41 0.54 -7.09; Ru 2.51 3.11 8.10; Ru -2.53 3.11 8.11; Ru 5.37 -0.94 7.27; Ru 0.37 2.50 -8.79; Ru 1.10 1.03 9.04; Ru 1.39 -2.76 8.79; Ru 1.80 4.61 -7.95; Ru -0.04 3.41 8.79; Ru -1.46 -5.34 -7.81; Ru 1.79 -3.68 -8.78; Ru -1.07 0.39 -9.69; Ru -4.35 -1.27 -8.69; Ru 1.43 5.53 7.98; Ru -3.66 -2.76 8.78; Ru -3.95 1.03 9.04; Ru -0.38 -1.07 9.87; Ru -1.42 1.31 9.77; Ru -3.26 -3.68 -8.78; Ru -0.73 -3.38 -9.47; Ru -2.16 2.79 -9.47; Ru 2.89 2.79 -9.47; Ru 3.98 0.39 -9.68; Ru 5.75 -1.27 -8.69; Ru 3.63 1.31 9.77; Ru 1.45 0.66 -10.43; Ru 2.13 -0.85 10.53; Ru 0.01 -4.86 9.77; Ru -2.92 -0.85 10.53; Ru 4.67 -1.07 9.87; Ru -2.50 -1.73 -10.54; Ru 6.15 1.03 9.04; Ru 2.54 -1.72 -10.54; Ru -3.60 0.66 -10.43; Ru 1.77 2.99 10.59; Ru -1.85 -3.18 10.59; Ru -5.42 -1.07 9.86; Ru -0.02 -1.42 -11.35; Ru -6.12 0.39 -9.68; Ru -3.27 2.99 10.59; Ru 1.12 4.45 -10.54; Ru -0.36 2.34 -11.25; Ru 0.75 -2.88 11.36; Ru 0.46 0.76 11.71; Ru 0.70 5.32 10.53; Ru -0.68 3.29 11.36; Ru 1.06 -3.83 -11.25; Ru 6.49 0.66 -10.43; Ru 4.69 2.34 -11.25; Ru -4.30 -2.88 11.36; Ru 5.03 -1.42 -11.35; Ru 2.21 2.60 -12.02; Ru -5.07 -1.42 -11.35; Ru -1.90 0.14 -12.37; Ru -4.59 0.76 11.71; Ru -2.83 2.60 -12.02; Ru -1.41 -3.57 -12.02; Ru 3.14 0.14 -12.37; Ru 5.50 0.76 11.71; Ru -6.95 0.14 -12.37"}, "run_times": ["relaxations with the learned potential PET-MAD, which propose the guest's sites, 3 runs (96 to 168 atoms): 101 to 250 s each on 16 vCPUs (AMD EPYC, Intel Xeon).", "r²SCAN relaxation, 4 runs (96 to 97 atoms): 79 to 1,320 s each on 8 vCPUs (AMD EPYC, Intel Xeon).", "r²SCAN single point, with a search for lower electronic states, in the DFT code, 2 runs (96 atoms): 659 to 694 s each on 8 vCPUs (AMD EPYC).", "PBEsol stresses of the perfect crystal, for its lattice, in the DFT code (2 atoms): 13 s on 16 vCPUs (AMD EPYC).", "PBEsol single point, with a search for lower electronic states, in the DFT code, 2 runs (96 atoms): 295 to 982 s each on 8 vCPUs (AMD EPYC, Intel Xeon).", "RPBE stresses of the perfect crystal, for its lattice, in the DFT code (2 atoms): 13 s on 16 vCPUs (AMD EPYC).", "RPBE single point, with a search for lower electronic states, in the DFT code, 2 runs (96 atoms): 255 to 483 s each on 8 vCPUs (AMD EPYC).", "r²SCAN relaxation, 9 runs (168 atoms): 267 to 552 s each on 16 vCPUs (AMD EPYC, Intel Xeon, Intel Xeon 6975P-C).", "r²SCAN single point, with a search for lower electronic states, in the DFT code, 8 runs (168 atoms): 1,467 to 4,803 s each on 16 vCPUs (AMD EPYC, Intel Xeon).", "PBEsol single point, with a search for lower electronic states, in the DFT code, 2 runs (168 atoms): 880 to 1,088 s each on 16 vCPUs (AMD EPYC, Intel Xeon).", "RPBE single point, with a search for lower electronic states, in the DFT code, 2 runs (168 atoms): 605 to 891 s each on 16 vCPUs (AMD EPYC).", "r²SCAN relaxation, 2 runs (168 atoms): 35 to 38 s each on one H200.", "r²SCAN relaxation, in which at least one calculation stopped for want of memory, 3 runs: 724 to 1,634 s each on 16 vCPUs (AMD EPYC, Intel Xeon).", "r²SCAN relaxation, 6 runs (168 to 169 atoms): 43 to 75 s each on one H100.", "r²SCAN single point, with a search for lower electronic states, in the DFT code, 2 runs (168 atoms): 192 to 239 s each on one H200.", "r²SCAN single point, with a search for lower electronic states, in the DFT code, 4 runs (168 atoms): 225 to 339 s each on one H100.", "PBEsol single point, with a search for lower electronic states, in the DFT code (168 atoms): 55 s on one H100.", "PBEsol single point, with a search for lower electronic states, in the DFT code (168 atoms): 38 s on one H200.", "RPBE single point, with a search for lower electronic states, in the DFT code (168 atoms): 54 s on one H100.", "RPBE single point, with a search for lower electronic states, in the DFT code (168 atoms): 48 s on one H200."]}